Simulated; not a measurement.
{"property": "how strain changes a point defect's energies", "host": "bixbyite In2O3", "formula": "In2O3", "defect": "N on a site of O paired with N on a site of O", "symbol": "N_O–N_O", "method": "Plane-wave PAW DFT, in a supercell of 160 sites with one k-point away from Γ, Gaussian smearing of 0.01 eV and no symmetry, at 0 K and without vibrations, dispersion or spin–orbit coupling. Each charge starts from its own lowest site, structure and spin, which a search of many sites, rebonded shapes and random moves had found in r²SCAN and HSE06, without strain and with an older build. HSE06 relaxed the atoms to 0.005 eV/Å without strain, and to 0.01 at each strain of the series. DD-r²SCAN and r²SCAN each moved the atoms again, without strain. Each method has its own lattice and elastic constants, and its cutoff's middle is 510 eV in HSE06, 570 eV in DD-r²SCAN and 570 eV in r²SCAN. DD-r²SCAN is a dielectric-dependent global hybrid on r²SCAN, whose 23.2% of exact exchange is the inverse of r²SCAN's optical permittivity. Each relaxed cell was searched for lower electronic states, with an open shell's net spin held. A strained one starts from the unstrained structure and magnetic order, so another form may come lower under strain. Dipoles come from the stress less the perfect supercell's, averaged over the defect's own symmetry. Charged formation energies have Kumagai and Oba's correction, with r²SCAN's static permittivity and its slope in the strain. Their dipoles take the band edge's own slope, in place of the program's estimated offset.", "known_error": "Against measurements, and as a share of their mean size, HSE06 missed the volumes of 12 dopants in Si, Ge, GaAs and diamond by 20% on average, the pressure shifts of 16 levels in Si, Ge, GaAs and InP by 19%, and the traceless dipoles of 6 defects in Si and diamond by 26%, with every clear sign right. Most of those levels' shifts are largely the band's own. No other host was checked, and so no oxide or nitride.", "definitions": "Strain and stress are positive in tension. The conventional cell's a lies along x and its b in the plane of x and y, and tensors are listed as xx, yy, zz, yz, xz and xy. The elastic dipole is minus the formation energy's slope in the strain, with the atoms' chemical potentials fixed. The relaxation volume is that energy's slope in the pressure, where 1 Å³ is 6.24 meV/GPa. It's the crystal's change of volume at a fixed number of sites. An atom's listed neighbours are only its nearest, and may leave out bonds that are over about a tenth longer. A charged defect's values depend on where its electrons go, and have the Fermi level tied to the valence band's top unless they name the conduction band. Where a strain splits either edge, dipoles and slopes take its mean, while the series takes the highest valence state and the lowest conduction one. Under biaxial strain the crystal is a film on the named plane with a free face, and under uniaxial stress a bar along the named direction with free sides, both by linear elasticity. Slopes are for the printed orientation under each equivalent plane or direction. The series takes at each sign the one that lowers the energy most, as if the defect could turn. Each charge is oriented and turned by itself, so the difference of two charges' printed slopes needn't be a level's. The values hold only for the printed form and its copies under the host's symmetry. Any form on an unlike site or along an unlike bond wasn't strained, though it can lie close in energy and have slopes of the other sign.", "notes": ["By the search it can also take the charge +4, at which it wasn't strained.", "All the methods share a supercell and k-point that needn't have the host's symmetry. Where an unpaired electron has nearly equal orbitals to choose from, that can pick one or turn the dipole."], "host_crystal": {"space_group": "Ia-3", "a_b_c_Å": {"HSE06": [10.139, 10.139, 10.139], "DD-r²SCAN": [10.079, 10.079, 10.079], "r²SCAN": [10.157, 10.157, 10.157]}, "volume_per_atom_Å3": {"HSE06": 13.03, "DD-r²SCAN": 12.8, "r²SCAN": 13.1}, "bulk_modulus_GPa": {"HSE06": 171, "DD-r²SCAN": 186, "r²SCAN": 169}, "elastic_constants_in_HSE06_GPa": {"C11": 260, "C12": 127, "C44": 67}, "band_gap_eV": {"HSE06": 2.64, "DD-r²SCAN": 3.67, "r²SCAN": 1.67}, "gap_under_pressure_meV_per_GPa": {"HSE06": 37.1, "DD-r²SCAN": 35.6, "r²SCAN": 33.7}, "dipole_to_add_per_unit_charge_for_the_conduction_band_in_HSE06_eV": [6.3, 6.3, 6.3, 0.0, 0.0, 0.0]}, "states": [{"charge": 3, "net_spin_μB": 1, "structure_in_HSE06": {"point_group_within_0.04_Å": "1", "in_words": "One N has 1 N at 1.17 Å, and lies 0.92 Å from a site of O, which in the perfect crystal has 4 neighbours at a mean 2.18 Å. One N has 1 N at 1.17 Å and 1 In at 2.33 Å, and lies 0.98 Å from a site of O, which in the perfect crystal has 4 neighbours at a mean 2.18 Å. The host's other largest moves are In by 0.52 Å. The largest moments, in μB, are 0.39 on N and 0.37 on N.", "nearest_atoms_Å": ["N -0.44 -0.39 0.02", "N 0.44 0.39 -0.02", "In -0.14 0.23 -2.27"]}, "Bader_charges_and_volumes_in_HSE06": "N -0.37 e and 12.4 Å³; N -0.38 e and 12.5 Å³; the perfect host's In +1.97 e and 12.1 Å³; the perfect host's O -1.32 e and 13.6 Å³", "elastic_dipole_eV": {"HSE06": [14.3, 13.6, 18.0, -0.4, 0.3, -2.6], "DD-r²SCAN": [14.8, 14.0, 18.4, -0.5, 0.4, -2.7], "r²SCAN": [14.3, 13.4, 17.6, -0.5, 0.4, -2.6]}, "relaxation_volume_Å3": {"HSE06": 14.4, "DD-r²SCAN": 13.6, "r²SCAN": 14.3}, "relaxation_volume_with_the_Fermi_level_at_the_conduction_band_Å3": {"HSE06": 32.2, "DD-r²SCAN": 30.6, "r²SCAN": 30.5}, "slopes_of_the_formation_energy": {"meV_per_%_of_biaxial_strain": {"(0 0 1)": {"HSE06": -103, "DD-r²SCAN": -102, "r²SCAN": -101}, "(0 1 0)": {"HSE06": -191, "DD-r²SCAN": -191, "r²SCAN": -185}, "(1 0 0)": {"HSE06": -176, "DD-r²SCAN": -174, "r²SCAN": -166}}, "meV_per_%_of_strain_under_uniaxial_stress": {"[1 1 0]": {"HSE06": -1, "DD-r²SCAN": 1, "r²SCAN": -1}, "[1 -1 0]": {"HSE06": -69, "DD-r²SCAN": -71, "r²SCAN": -68}, "[1 0 -1]": {"HSE06": -61, "DD-r²SCAN": -61, "r²SCAN": -58}, "[1 0 1]": {"HSE06": -68, "DD-r²SCAN": -71, "r²SCAN": -68}, "[0 1 -1]": {"HSE06": -65, "DD-r²SCAN": -66, "r²SCAN": -63}, "[0 1 1]": {"HSE06": -54, "DD-r²SCAN": -54, "r²SCAN": -50}}}}, {"charge": 2, "net_spin_μB": 2, "structure_in_HSE06": {"point_group_within_0.04_Å": "2", "in_words": "One N has 1 N at 1.28 Å and 1 In at 2.25 Å, and lies 0.88 Å from a site of O, which in the perfect crystal has 4 neighbours at a mean 2.18 Å. One N has 1 N at 1.28 Å and 1 In at 2.24 Å, and lies 0.88 Å from a site of O, which in the perfect crystal has 4 neighbours at a mean 2.18 Å. The host's other largest moves are In by 0.34 Å. The largest moments, in μB, are 0.75 on N and 0.75 on N.", "nearest_atoms_Å": ["N -0.47 -0.43 0.00", "N 0.48 0.43 0.00", "In 0.00 0.00 -2.15"]}, "Bader_charges_and_volumes_in_HSE06": "N -0.67 e and 12.8 Å³; N -0.67 e and 12.8 Å³", "elastic_dipole_eV": {"HSE06": [5.9, 5.0, 13.3, 0.0, 0.0, -2.3], "DD-r²SCAN": [6.2, 5.2, 13.8, 0.0, 0.0, -2.5], "r²SCAN": [6.1, 5.1, 13.3, 0.0, 0.0, -2.2]}, "relaxation_volume_Å3": {"HSE06": 7.6, "DD-r²SCAN": 7.3, "r²SCAN": 7.7}, "relaxation_volume_with_the_Fermi_level_at_the_conduction_band_Å3": {"HSE06": 19.4, "DD-r²SCAN": 18.6, "r²SCAN": 18.5}, "slopes_of_the_formation_energy": {"meV_per_%_of_biaxial_strain": {"(0 0 1)": {"HSE06": 21, "DD-r²SCAN": 26, "r²SCAN": 22}, "(0 1 0)": {"HSE06": -143, "DD-r²SCAN": -147, "r²SCAN": -143}, "(1 0 0)": {"HSE06": -125, "DD-r²SCAN": -128, "r²SCAN": -123}}, "meV_per_%_of_strain_under_uniaxial_stress": {"[1 1 0]": {"HSE06": 38, "DD-r²SCAN": 41, "r²SCAN": 37}, "[1 -1 0]": {"HSE06": -24, "DD-r²SCAN": -24, "r²SCAN": -22}, "[1 0 -1], [1 0 1]": {"HSE06": -48, "DD-r²SCAN": -51, "r²SCAN": -49}, "[0 1 -1], [0 1 1]": {"HSE06": -42, "DD-r²SCAN": -44, "r²SCAN": -42}}}}, {"charge": 1, "net_spin_μB": 1, "structure_in_HSE06": {"point_group_within_0.04_Å": "2", "in_words": "One N has 1 N at 1.40 Å and 3 In at 2.22 to 2.30 Å, and lies 0.86 Å from a site of O, which in the perfect crystal has 4 neighbours at a mean 2.18 Å. One N has 1 N at 1.40 Å and 3 In at 2.21 to 2.30 Å, and lies 0.86 Å from a site of O, which in the perfect crystal has 4 neighbours at a mean 2.18 Å. The largest moments, in μB, are 0.39 on N and 0.39 on N.", "nearest_atoms_Å": ["N -0.52 -0.47 0.00", "N 0.52 0.47 0.00", "In 0.00 0.00 -2.10", "In 2.48 -0.08 1.01", "In -2.48 0.09 1.01", "In -0.27 -2.50 1.02", "In 0.27 2.51 1.02"]}, "Bader_charges_and_volumes_in_HSE06": "N -0.89 e and 12.7 Å³; N -0.89 e and 12.7 Å³", "elastic_dipole_eV": {"HSE06": [2.7, 0.8, 9.1, 0.0, 0.0, -3.3], "DD-r²SCAN": [2.9, 1.0, 9.5, 0.0, 0.0, -3.5], "r²SCAN": [3.0, 1.1, 9.1, 0.0, 0.0, -3.2]}, "relaxation_volume_Å3": {"HSE06": 3.9, "DD-r²SCAN": 3.8, "r²SCAN": 4.2}, "relaxation_volume_with_the_Fermi_level_at_the_conduction_band_Å3": {"HSE06": 9.9, "DD-r²SCAN": 9.5, "r²SCAN": 9.6}, "slopes_of_the_formation_energy": {"meV_per_%_of_biaxial_strain": {"(0 0 1)": {"HSE06": 53, "DD-r²SCAN": 57, "r²SCAN": 50}, "(0 1 0)": {"HSE06": -110, "DD-r²SCAN": -114, "r²SCAN": -110}, "(1 0 0)": {"HSE06": -73, "DD-r²SCAN": -75, "r²SCAN": -72}}, "meV_per_%_of_strain_under_uniaxial_stress": {"[1 1 0]": {"HSE06": 61, "DD-r²SCAN": 65, "r²SCAN": 59}, "[1 -1 0], [0 1 -1], [0 1 1]": {"HSE06": -25, "DD-r²SCAN": -26, "r²SCAN": -25}, "[1 0 -1], [1 0 1]": {"HSE06": -37, "DD-r²SCAN": -39, "r²SCAN": -37}}}}], "levels": [{"transition": "(+3/+2)", "above_the_valence_band_eV": {"HSE06": 1.66, "DD-r²SCAN": 1.94, "r²SCAN": 0.86}, "growth_of_its_distance_from_the_valence_band_meV_per_GPa": {"HSE06": -42, "DD-r²SCAN": -39, "r²SCAN": -41}, "growth_of_its_distance_from_the_conduction_band_meV_per_GPa": {"HSE06": 79, "DD-r²SCAN": 75, "r²SCAN": 75}}, {"transition": "(+2/+1)", "notes": ["In r²SCAN it lies outside the gap."], "above_the_valence_band_eV": {"HSE06": 2.51, "DD-r²SCAN": 3.03, "r²SCAN": 1.78}, "growth_of_its_distance_from_the_valence_band_meV_per_GPa": {"HSE06": -23, "DD-r²SCAN": -21, "r²SCAN": -22}, "growth_of_its_distance_from_the_conduction_band_meV_per_GPa": {"HSE06": 60, "DD-r²SCAN": 57, "r²SCAN": 56}}], "agreement_of_the_methods": "Each of the defect's volumes and slopes has 3 methods. Of the 31 that aren't close to zero, they agree on every sign, and their range is a median 5% of the largest size. They agree on the order of the charges' volumes.", "series_in_HSE06": {"hydrostatic_pressure": {"volume_change_%": [-1.5, 0.0, 1.5], "pressure_GPa": [2.66, 0.0, -2.47], "band_gap_eV": [2.734, 2.637, 2.543], "charge_+3": {"change_in_formation_energy_meV": [228, 0, -229], "the_same_at_the_conduction_band_meV": [517, 0, -512], "mean_distance_from_N_to_its_1_nearest_N_Å": [1.173, 1.173, 1.172]}, "charge_+2": {"change_in_formation_energy_meV": [120, 0, -120], "the_same_at_the_conduction_band_meV": [313, 0, -309], "mean_distance_from_N_to_its_1_nearest_N_Å": [1.28, 1.28, 1.28]}, "charge_+1": {"change_in_formation_energy_meV": [63, 0, -63], "the_same_at_the_conduction_band_meV": [159, 0, -158], "mean_distance_from_N_to_its_1_nearest_N_Å": [1.397, 1.397, 1.397]}, "(+3/+2)_above_the_valence_band_eV": [1.552, 1.659, 1.768], "(+2/+1)_above_the_valence_band_eV": [2.451, 2.508, 2.565], "notes": ["At +1.5%, (+2/+1) lies in the conduction band, so the charge +1 isn't stable in the gap there, though the supercell holds it."]}, "biaxial_strain_on_(0 0 1)_unless_another_is_named": {"strain_%": [-2.0, -1.0, 0.0, 1.0, 2.0], "stress_GPa": [-5.54, -2.7, 0.0, 2.56, 4.99], "volume_change_per_unit_strain": 1.02, "band_gap_eV": [2.72, 2.685, 2.637, 2.558, 2.467], "rise_of_the_valence_top_beyond_its_mean_slope_meV": [38, 15, 0, 13, 33], "charge_+3": {"plane": ["(0 0 1)", "(0 0 1)", null, "(0 1 0)", "(0 1 0)"], "change_in_formation_energy_meV": [279, 140, 0, -159, -314], "the_same_at_the_conduction_band_meV": [526, 283, 0, -398, -826], "mean_distance_from_N_to_its_1_nearest_N_Å": [1.174, 1.173, 1.173, 1.172, 1.172]}, "charge_+2": {"plane": ["(0 0 1)", "(0 0 1)", null, "(0 1 0)", "(0 1 0)"], "change_in_formation_energy_meV": [16, 6, 0, -120, -233], "the_same_at_the_conduction_band_meV": [181, 101, 0, -278, -574], "mean_distance_from_N_to_its_1_nearest_N_Å": [1.279, 1.28, 1.28, 1.28, 1.279]}, "charge_+1": {"plane": ["(0 0 1)", "(0 0 1)", null, "(0 1 0)", "(0 1 0)"], "change_in_formation_energy_meV": [-76, -39, 0, -98, -194], "the_same_at_the_conduction_band_meV": [7, 8, 0, -178, -365], "mean_distance_from_N_to_its_1_nearest_N_Å": [1.396, 1.397, 1.397, 1.396, 1.395]}, "(+3/+2)_above_the_valence_band_eV": [1.396, 1.525, 1.659, 1.699, 1.74], "(+2/+1)_above_the_valence_band_eV": [2.417, 2.463, 2.508, 2.529, 2.547], "notes": ["At +2%, (+2/+1) lies in the conduction band, so the charge +1 isn't stable in the gap there, though the supercell holds it."]}, "uniaxial_stress_along_[1 1 0]_unless_another_is_named": {"strain_%": [-1.0, 0.0, 1.0], "stress_GPa": [-1.81, 0.0, 1.74], "volume_change_per_unit_strain": 0.35, "band_gap_eV": [2.654, 2.637, 2.612], "rise_of_the_valence_top_beyond_its_mean_slope_meV": [5, 0, 3], "charge_+3": {"direction": ["[1 1 0]", null, "[1 -1 0]"], "change_in_formation_energy_meV": [14, 0, -64], "the_same_at_the_conduction_band_meV": [63, 0, -141], "mean_distance_from_N_to_its_1_nearest_N_Å": [1.173, 1.173, 1.172]}, "charge_+2": {"direction": ["[1 1 0]", null, "[1 0 -1]"], "change_in_formation_energy_meV": [-28, 0, -47], "the_same_at_the_conduction_band_meV": [5, 0, -98], "mean_distance_from_N_to_its_1_nearest_N_Å": [1.28, 1.28, 1.279]}, "charge_+1": {"direction": ["[1 1 0]", null, "[1 0 -1]"], "change_in_formation_energy_meV": [-57, 0, -38], "the_same_at_the_conduction_band_meV": [-41, 0, -63], "mean_distance_from_N_to_its_1_nearest_N_Å": [1.397, 1.397, 1.397]}, "(+3/+2)_above_the_valence_band_eV": [1.617, 1.659, 1.677], "(+2/+1)_above_the_valence_band_eV": [2.479, 2.508, 2.517]}}, "run_times": ["HSE06 relaxation and search for lower states of the perfect supercell, in the DFT code (160 atoms): 33 s on one H200.", "HSE06 relaxation and search for lower states, in the DFT code, 3 runs (160 atoms): 37 to 45 s each on one H100.", "HSE06 relaxations and searches for lower states under strain of the perfect supercell, in the DFT code (160 atoms): 53 s on one H100.", "HSE06 relaxations and searches for lower states under strain of the perfect supercell, in the DFT code, 5 runs (160 atoms): 62 to 116 s each on one H200.", "HSE06 relaxations and searches for lower states under strain, in the DFT code, 3 runs (160 atoms): 199 to 295 s each on one H100.", "DD-r²SCAN relaxation and search for lower states of the perfect supercell, in the DFT code (160 atoms): 50 s on one H100.", "DD-r²SCAN relaxation and search for lower states, in the DFT code, 3 runs (160 atoms): 46 to 71 s each on one H100.", "r²SCAN relaxation and search for lower states of the perfect supercell, in the DFT code (160 atoms): 91 s on 16 vCPUs (AMD EPYC).", "r²SCAN relaxation and search for lower states, in the DFT code, 3 runs (160 atoms): 164 to 527 s each on 16 vCPUs (AMD EPYC, Intel Xeon)."]}